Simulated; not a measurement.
{"formula": "CsLiGd2O4", "space_group": "Cmcm", "property": "altermagnetism and spin splitting", "method": {"name": "r²SCAN", "program": "dft", "known_error": "Its classing of a given order agreed with a second analysis for all 137 antiferromagnets in our tests, so it is as sure as the calculated order and structure."}, "notes": ["These values belong to the calculated collinear order, which may well not be the real one, and another order would have others.", "The remaining notes are on the crystal's structure and ground state.", "The gap in r²SCAN is typically 20 to 30% too narrow, by our tests.", "r²SCAN can choose the wrong magnetic order, or give one to a crystal that really has none."], "values": {"is_altermagnet": false, "largest_spin_moment_within_a_sphere_μB": 6.85, "best_other_order_less_best_altermagnet_meV_per_magnetic_atom": -3.3}, "structure": {"cell": {"a": 3.55, "b": 12.047, "c": 11.811}, "sites": [["Cs", "4c", 0, 0.0987, 0.25], ["Li", "4c", 0, 0.8167, 0.25], ["Gd", "8f", 0, 0.3652, 0.0577], ["O", "4a", 0, 0, 0], ["O", "4c", 0, 0.3895, 0.25], ["O", "8f", 0, 0.2466, 0.5974]], "relaxed_in": "r²SCAN", "starting_structure": "a guess, made by putting other elements into another crystal's structure, and relaxing or resizing it with learned potentials"}, "ground_state": {"method": "r²SCAN", "program": "dft", "energy_above_hull_meV_per_atom": 0, "magnetic_order": "antiferromagnetic"}, "notes_on_the_results": {"notes": ["In the calculated order, spins are opposed in all of the Gd–Gd pairs at 3.52 Å and in half at 3.56 Å. The real crystal's pattern can be another.", "It isn't an altermagnet, since an inversion takes one spin's atoms to the other's, which makes the two spins' bands the same at every k-point. Of the orders that were searched, the best altermagnet lies 3.3 meV per Gd higher. That compares the best order of each sort on the structure and k-points of the search's rougher runs, and so leaves out what each gains by relaxing."]}}